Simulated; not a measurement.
{"material": "P3₁21 Te(10-10) on Fm-3m LiBr(100)", "family": "junctions of semiconductors and insulators", "design": {"substrate": "LiBr", "film": "Te", "fit": 1}, "method": "One abrupt interface between two stoichiometric slabs in vacuum, at 0 K, with the film strained to the substrate. Each crystal was relaxed beforehand in r²SCAN+rVV10 in VASP. The learned potential PET-MAD ranked its faces and endings, and with D3 chose the arrangement, and but for a ferromagnet set the film's thinning and inner displacements and each slab's far face, which DFT holds as they are. r²SCAN+rVV10 in our DFT code (PAW, 480 eV, dipole correction) relaxed up to 6 Å on each side of the interface, and the same atoms of each slab alone, for up to three pairs of endings. The values are those of the pair with the highest work of separation less what its two cuts cost in the potential. Band edges are those of the unstrained bulk crystals in HSE06, plus any spin–orbit shift from r²SCAN in VASP, lined up by the atoms' potentials in each slab's middle, and followed to the interface along any field there.", "check_against_measurements": {"summary": "The valence offsets were compared with published measurements on 103 pairs, whatever face was measured, and the conduction offsets on 40, many of them derived from measured gaps. They were 0.91 and 0.93 eV off (root mean square). Half of the valence offsets were within 0.38 eV, but 19 missed by over 1 eV, and the worst by 3.9 eV. Sorted afterwards, those with a face that is said to be made neutral by a partly filled plane, or with a warning of a field, did no better than predicting no change, and those with a gap of over 6 eV were about 1.2 eV off. The work and the dipole are unchecked. About a fifth of the library was added after this comparison: most of its magnets, ordered alloys and semimetals, every crystal of over 24 atoms, and those with Pr, Nd or a noble gas.", "properties": {"valence offset": {"bar": "missed, with a mean error in a change of 0.92 eV, against a bar of 0.35 and 1.76 for predicting no change", "least_change_taken_as_resolved": "0.95 eV"}, "conduction offset": {"bar": "missed, with a mean error in a change of 0.70 eV, against a bar of 0.35 and 1.42 for predicting no change", "least_change_taken_as_resolved": "0.95 eV"}}}, "known_limit": "Our DFT code often warns that a k-mesh, which is shifted off Γ, lacks the crystal's symmetry. For 107 bulk crystals with that warning, the HSE06 gaps were within 0.1 eV of VASP's. Its effect on the slabs is untested.", "warnings": ["Nothing tests whether the two crystals would react, or whether this interface could be grown. Other faces, endings or oxygen contents can give very different values."], "substrate": {"formula": "LiBr", "space_group": "Fm-3m", "lattice_lengths_A": [5.442, 5.442, 5.442], "face": "(100)", "cells_in_the_ending": 1, "outer_planes_before_relaxing": "LiBr, LiBr at 2.7 Å", "hse06_gap_eV": 6.13, "spin_orbit_coupling_included": true, "bare_ionisation_energy_eV": 7.13, "bare_electron_affinity_eV": 0.99}, "film": {"formula": "Te", "space_group": "P3_121", "lattice_lengths_A": [4.467, 4.467, 5.95], "face": "(10-10)", "cells_in_the_ending": 1, "outer_planes_before_relaxing": "Te, Te at 1.0 Å, Te at 2.1 Å", "hse06_gap_eV": 0.41, "spin_orbit_coupling_included": true, "bare_ionisation_energy_eV": 4.61, "bare_electron_affinity_eV": 4.19}, "fit": "6 cells of Te(10-10) on 10 of LiBr(100), with [1-210] along [01-3], in 148.1 Å² and 248 atoms; the film is strained by −3.6% and −3.7% in the plane and +5.5% along its normal", "values": {"valence_offset_eV": 2.59, "conduction_offset_eV": -3.13, "work_of_separation_J_per_m2": 0.2, "shortest_distance_across_A": 3.4, "interface_dipole_eV": 0.07, "alignment": "straddling (type I), with the lower conduction edge in Te and the higher valence edge in Te"}, "standard_errors": {}, "definitions": {"valence_offset_eV": "The film's valence edge less the substrate's.", "conduction_offset_eV": "The film's conduction edge less the substrate's.", "work_of_separation_J_per_m2": "The energy to part the interface into two relaxed slabs, with the film still strained.", "shortest_distance_across_A": "The shortest distance between an atom of the substrate and one of the film.", "interface_dipole_eV": "How far joining raises the film's levels against the substrate's, from where a common vacuum level puts them."}, "search": ["the learned potential PET-MAD, with D3's dispersion, relaxed 32 placings, and has a work of separation of 0.25 J/m² for this one", "LiBr ends, before relaxing and in one cell of its face, in LiBr, LiBr at 2.7 Å", "Te ends, before relaxing and in one cell of its face, in Te, Te at 1.0 Å, Te at 2.1 Å"], "other_endings": [], "bonding": "shortest distance across 3.40 Å (Te–Li, the film's atom first); contacts within 1.17 times their covalent radii and 0.7 Å of both atoms' shortest: none", "structure": {"cell_A": [[3.848, 7.696, 0.0], [-15.391, 7.696, 0.0], [0.0, 0.0, 56.0]], "symbols": "Li Br Li Br Li Br Li Br Li Br Li Br Li Br Li Br Li Br Li Br Li Br Li Br Li Br Li Br Li Br Li Br Li Br Li Br Li Br Li Br Li Br Li Br Li Br Li Br Li Br Li Br Li Br Li Br Li Br Li Br Li Br Li Br Li Br Li Br Li Br Li Br Li Br Li Br Li Br Li Br Li Br Li Br Li Br Li Br Li Br Li Br Li Br Li Br Li Br Li Br Li Br Li Br Li Br Li Br Li Br Li Br Li Br Li Br Li Br Li Br Li Br Li Br Li Br Li Br Li Br Li Br Li Br Li Br Li Br Li Br Te Te Te Te Te Te Te Te Te Te Te Te Te Te Te Te Te Te Te Te Te Te Te Te Te Te Te Te Te Te Te Te Te Te Te Te Te Te Te Te Te Te Te Te Te Te Te Te Te Te Te Te Te Te Te Te Te Te Te Te Te Te Te Te Te Te Te Te Te Te Te Te Te Te Te Te Te Te Te Te Te Te Te Te Te Te Te Te Te Te Te Te Te Te Te Te Te Te Te Te Te Te Te Te Te Te Te Te", "substrate_atoms": 140, "positions_from_the_learned_potential_A": [[-11.54, 11.54, 7.04], [-9.62, 9.62, 6.8], [-9.61, 9.63, 9.52], [-11.54, 11.54, 9.6], [-11.54, 7.7, 12.28], [-9.62, 9.62, 12.28], [-9.62, 9.62, 15.0], [-11.54, 7.7, 15.0], [-11.54, 7.7, 17.73], [-9.62, 9.62, 17.73], [-9.62, 9.62, 20.46], [-11.54, 7.7, 20.44], [-11.56, 7.7, 22.98], [-9.57, 9.6, 23.25], [-15.39, 7.7, 7.04], [-9.62, 13.46, 6.8], [-9.61, 13.47, 9.52], [-11.54, 15.39, 9.6], [-11.54, 11.54, 12.28], [-9.62, 13.47, 12.28], [-9.62, 13.47, 15.0], [-11.54, 11.54, 15.0], [-11.54, 11.54, 17.73], [-9.62, 13.47, 17.73], [-9.63, 13.46, 20.44], [-11.56, 11.53, 20.44], [-11.52, 11.49, 22.99], [-9.66, 13.43, 23.15], [-7.69, 7.7, 7.04], [-5.77, 5.77, 6.8], [-5.76, 5.78, 9.52], [-7.69, 7.69, 9.6], [-3.85, 11.54, 12.28], [-5.77, 5.77, 12.28], [-5.77, 5.77, 15.0], [-3.85, 11.54, 15.0], [-3.85, 11.54, 17.73], [-5.77, 5.77, 17.73], [-5.78, 5.79, 20.44], [-7.68, 3.87, 20.44], [-7.66, 3.85, 23.01], [-5.8, 5.81, 23.25], [-7.69, 11.54, 7.04], [-5.77, 9.62, 6.8], [-5.76, 9.63, 9.52], [-7.69, 11.54, 9.6], [-7.7, 7.7, 12.28], [-5.77, 9.62, 12.28], [-5.77, 9.62, 15.0], [-7.7, 7.7, 15.0], [-7.7, 7.7, 17.73], [-5.77, 9.62, 17.73], [-5.77, 9.64, 20.42], [-7.7, 7.7, 20.43], [-7.72, 7.69, 22.96], [-5.74, 9.68, 23.1], [-11.54, 7.7, 7.04], [-9.62, 5.77, 6.8], [-9.61, 5.78, 9.52], [-11.54, 7.69, 9.6], [-7.7, 11.54, 12.28], [-9.62, 5.77, 12.28], [-9.62, 5.77, 15.0], [-7.7, 11.54, 15.0], [-7.7, 11.54, 17.73], [-9.62, 5.77, 17.73], [-9.63, 5.77, 20.43], [-7.7, 11.55, 20.42], [-7.73, 11.56, 22.98], [-9.68, 5.8, 23.25], [-3.85, 7.7, 7.04], [-1.92, 5.77, 6.8], [-1.91, 5.78, 9.52], [-3.85, 7.69, 9.6], [-3.85, 3.85, 12.28], [-1.92, 5.77, 12.28], [-1.92, 5.77, 15.0], [-3.85, 3.85, 15.0], [-3.85, 3.85, 17.73], [-1.92, 5.77, 17.73], [-1.93, 5.78, 20.41], [-3.86, 3.85, 20.41], [-3.88, 3.88, 22.93], [-1.99, 5.78, 23.1], [-7.69, 3.85, 7.04], [-1.92, 9.62, 6.8], [-1.91, 9.63, 9.52], [-3.85, 11.54, 9.6], [-3.85, 7.7, 12.28], [-1.92, 9.62, 12.28], [-1.92, 9.62, 15.0], [-3.85, 7.7, 15.0], [-3.85, 7.7, 17.73], [-1.92, 9.62, 17.73], [-1.92, 9.63, 20.45], [-3.85, 7.71, 20.42], [-3.88, 7.72, 22.96], [-1.87, 9.63, 23.26], [0.0, 3.85, 7.04], [-13.47, 9.62, 6.8], [-13.46, 9.63, 9.52], [0.0, 3.84, 9.6], [0.0, 0.0, 12.28], [-13.47, 9.62, 12.28], [-13.47, 9.62, 15.0], [0.0, 0.0, 15.0], [0.0, 0.0, 17.73], [-13.47, 9.62, 17.73], [-13.47, 9.61, 20.44], [-11.54, 15.37, 20.42], [3.81, 7.66, 22.96], [-13.46, 9.6, 23.22], [0.0, 7.7, 7.04], [1.93, 5.77, 6.8], [1.94, 5.78, 9.52], [0.0, 7.69, 9.6], [-0.0, 3.85, 12.28], [1.92, 5.77, 12.28], [1.92, 5.77, 15.0], [-0.0, 3.85, 15.0], [-0.0, 3.85, 17.73], [1.92, 5.77, 17.73], [1.92, 5.77, 20.44], [0.02, 3.86, 20.43], [0.02, 3.85, 22.98], [1.88, 5.76, 23.31], [-3.85, 3.85, 7.04], [-1.92, 1.92, 6.8], [-1.91, 1.93, 9.52], [-3.85, 3.84, 9.6], [-0.0, 7.7, 12.28], [-1.92, 1.92, 12.28], [-1.92, 1.92, 15.0], [-0.0, 7.7, 15.0], [-0.0, 7.7, 17.73], [-1.92, 1.92, 17.73], [-1.91, 1.93, 20.42], [0.01, 7.69, 20.43], [0.02, 7.72, 22.97], [-1.86, 1.94, 23.11], [-11.35, 8.97, 49.2], [-10.37, 6.52, 48.21], [-7.84, 7.25, 47.07], [-12.0, 6.96, 44.98], [-9.11, 8.34, 43.92], [-8.51, 5.25, 42.85], [-10.97, 8.89, 40.9], [-10.07, 6.42, 39.84], [-7.54, 7.18, 38.77], [-11.93, 6.97, 36.82], [-9.11, 8.34, 35.76], [-8.51, 5.25, 34.69], [-10.97, 8.89, 32.74], [-10.07, 6.42, 31.68], [-7.53, 7.09, 30.6], [-11.73, 6.63, 28.5], [-8.9, 7.99, 27.35], [-8.25, 4.87, 26.33], [-6.22, 6.4, 49.2], [-5.24, 3.95, 48.21], [-2.71, 4.69, 47.07], [-6.87, 4.4, 44.98], [-3.98, 5.78, 43.92], [-3.38, 2.69, 42.85], [-5.84, 6.32, 40.9], [-4.94, 3.86, 39.84], [-2.41, 4.61, 38.77], [-6.8, 4.4, 36.82], [-3.98, 5.78, 35.76], [-3.38, 2.69, 34.69], [-5.84, 6.32, 32.74], [-4.94, 3.86, 31.68], [-2.39, 4.55, 30.6], [-6.64, 4.1, 28.48], [-3.76, 5.42, 27.39], [-3.22, 2.26, 26.42], [-1.09, 3.84, 49.2], [-0.11, 1.39, 48.21], [-12.97, 9.82, 47.07], [-1.74, 1.83, 44.98], [1.15, 3.21, 43.92], [-13.64, 7.82, 42.85], [-0.71, 3.76, 40.9], [0.19, 1.29, 39.84], [-12.67, 9.74, 38.77], [-1.67, 1.84, 36.82], [1.15, 3.21, 35.76], [-13.64, 7.82, 34.69], [-0.71, 3.76, 32.74], [0.19, 1.29, 31.68], [-12.65, 9.66, 30.59], [-1.49, 1.64, 28.53], [1.37, 2.98, 27.43], [-13.37, 7.6, 26.48], [-9.43, 12.82, 49.2], [-8.45, 10.36, 48.21], [-5.91, 11.1, 47.07], [-10.08, 10.81, 44.98], [-7.18, 12.19, 43.92], [-6.58, 9.1, 42.85], [-9.05, 12.74, 40.9], [-8.15, 10.27, 39.84], [-5.62, 11.02, 38.77], [-10.01, 10.81, 36.82], [-7.18, 12.19, 35.76], [-6.58, 9.1, 34.69], [-9.05, 12.74, 32.74], [-8.15, 10.27, 31.68], [-5.6, 10.93, 30.59], [-9.81, 10.51, 28.43], [-6.96, 11.83, 27.3], [-6.34, 8.7, 26.42], [-4.3, 10.25, 49.2], [-3.32, 7.8, 48.21], [-0.78, 8.53, 47.07], [-4.95, 8.25, 44.98], [-2.05, 9.63, 43.92], [-1.45, 6.54, 42.85], [-3.92, 10.17, 40.9], [-3.02, 7.7, 39.84], [-0.49, 8.46, 38.77], [-4.88, 8.25, 36.82], [-2.05, 9.63, 35.76], [-1.45, 6.54, 34.69], [-3.92, 10.17, 32.74], [-3.02, 7.7, 31.68], [-0.47, 8.4, 30.6], [-4.72, 7.9, 28.55], [-1.89, 9.26, 27.45], [-1.19, 6.16, 26.45], [0.84, 7.69, 49.2], [1.81, 5.23, 48.21], [-11.05, 13.66, 47.07], [0.18, 5.68, 44.98], [3.08, 7.06, 43.92], [-11.71, 11.67, 42.85], [1.21, 7.61, 40.9], [2.12, 5.14, 39.84], [-10.75, 13.59, 38.77], [0.25, 5.68, 36.82], [3.08, 7.06, 35.76], [-11.71, 11.67, 34.69], [1.21, 7.61, 32.74], [2.12, 5.14, 31.68], [-10.72, 13.5, 30.59], [0.47, 5.49, 28.59], [3.31, 6.83, 27.42], [-11.5, 11.42, 26.4]], "relaxed_positions_A": [[-11.54, 11.54, 7.04], [-9.62, 9.62, 6.8], [-9.61, 9.63, 9.52], [-11.54, 11.54, 9.6], [-11.54, 7.7, 12.28], [-9.62, 9.62, 12.28], [-9.62, 9.62, 15.0], [-11.54, 7.7, 15.0], [-11.54, 7.7, 17.73], [-9.62, 9.62, 17.73], [-9.62, 9.62, 20.51], [-11.54, 7.7, 20.43], [-11.56, 7.7, 23.03], [-9.58, 9.6, 23.25], [-15.39, 7.7, 7.04], [-9.62, 13.46, 6.8], [-9.61, 13.47, 9.52], [-11.54, 15.39, 9.6], [-11.54, 11.54, 12.28], [-9.62, 13.47, 12.28], [-9.62, 13.47, 15.0], [-11.54, 11.54, 15.0], [-11.54, 11.54, 17.73], [-9.62, 13.47, 17.73], [-9.63, 13.45, 20.48], [-11.56, 11.53, 20.45], [-11.52, 11.5, 23.06], [-9.65, 13.43, 23.15], [-7.69, 7.7, 7.04], [-5.77, 5.77, 6.8], [-5.76, 5.78, 9.52], [-7.69, 7.69, 9.6], [-3.85, 11.54, 12.28], [-5.77, 5.77, 12.28], [-5.77, 5.77, 15.0], [-3.85, 11.54, 15.0], [-3.85, 11.54, 17.73], [-5.77, 5.77, 17.73], [-5.78, 5.78, 20.5], [-7.68, 3.87, 20.45], [-7.68, 3.86, 23.08], [-5.79, 5.8, 23.25], [-7.69, 11.54, 7.04], [-5.77, 9.62, 6.8], [-5.76, 9.63, 9.52], [-7.69, 11.54, 9.6], [-7.7, 7.7, 12.28], [-5.77, 9.62, 12.28], [-5.77, 9.62, 15.0], [-7.7, 7.7, 15.0], [-7.7, 7.7, 17.73], [-5.77, 9.62, 17.73], [-5.77, 9.64, 20.44], [-7.7, 7.69, 20.43], [-7.7, 7.7, 23.02], [-5.75, 9.67, 23.1], [-11.54, 7.7, 7.04], [-9.62, 5.77, 6.8], [-9.61, 5.78, 9.52], [-11.54, 7.69, 9.6], [-7.7, 11.54, 12.28], [-9.62, 5.77, 12.28], [-9.62, 5.77, 15.0], [-7.7, 11.54, 15.0], [-7.7, 11.54, 17.73], [-9.62, 5.77, 17.73], [-9.63, 5.78, 20.48], [-7.7, 11.55, 20.41], [-7.72, 11.56, 23.02], [-9.67, 5.8, 23.22], [-3.85, 7.7, 7.04], [-1.92, 5.77, 6.8], [-1.91, 5.78, 9.52], [-3.85, 7.69, 9.6], [-3.85, 3.85, 12.28], [-1.92, 5.77, 12.28], [-1.92, 5.77, 15.0], [-3.85, 3.85, 15.0], [-3.85, 3.85, 17.73], [-1.92, 5.77, 17.73], [-1.93, 5.78, 20.44], [-3.87, 3.85, 20.41], [-3.87, 3.87, 22.99], [-1.99, 5.78, 23.09], [-7.69, 3.85, 7.04], [-1.92, 9.62, 6.8], [-1.91, 9.63, 9.52], [-3.85, 11.54, 9.6], [-3.85, 7.7, 12.28], [-1.92, 9.62, 12.28], [-1.92, 9.62, 15.0], [-3.85, 7.7, 15.0], [-3.85, 7.7, 17.73], [-1.92, 9.62, 17.73], [-1.92, 9.62, 20.51], [-3.85, 7.71, 20.41], [-3.87, 7.71, 23.0], [-1.89, 9.62, 23.27], [0.0, 3.85, 7.04], [-13.47, 9.62, 6.8], [-13.46, 9.63, 9.52], [0.0, 3.84, 9.6], [0.0, 0.0, 12.28], [-13.47, 9.62, 12.28], [-13.47, 9.62, 15.0], [0.0, 0.0, 15.0], [0.0, 0.0, 17.73], [-13.47, 9.62, 17.73], [-13.47, 9.61, 20.49], [-11.55, 15.37, 20.42], [3.83, 7.66, 23.0], [-13.47, 9.6, 23.22], [0.0, 7.7, 7.04], [1.93, 5.77, 6.8], [1.94, 5.78, 9.52], [0.0, 7.69, 9.6], [0.0, 3.85, 12.28], [1.92, 5.77, 12.28], [1.92, 5.77, 15.0], [0.0, 3.85, 15.0], [0.0, 3.85, 17.73], [1.92, 5.77, 17.73], [1.92, 5.76, 20.51], [0.01, 3.86, 20.42], [0.01, 3.85, 23.03], [1.89, 5.76, 23.31], [-3.85, 3.85, 7.04], [-1.92, 1.92, 6.8], [-1.91, 1.93, 9.52], [-3.85, 3.84, 9.6], [0.0, 7.7, 12.28], [-1.92, 1.92, 12.28], [-1.92, 1.92, 15.0], [0.0, 7.7, 15.0], [0.0, 7.7, 17.73], [-1.92, 1.92, 17.73], [-1.91, 1.93, 20.45], [0.0, 7.7, 20.43], [0.02, 7.71, 23.03], [-1.87, 1.93, 23.11], [-11.32, 8.87, 49.14], [-10.34, 6.41, 48.15], [-7.81, 7.15, 47.01], [-11.97, 6.86, 44.92], [-9.08, 8.24, 43.86], [-8.48, 5.15, 42.79], [-10.94, 8.79, 40.84], [-10.04, 6.32, 39.78], [-7.51, 7.07, 38.71], [-11.9, 6.86, 36.76], [-9.08, 8.24, 35.7], [-8.48, 5.15, 34.63], [-10.94, 8.79, 32.68], [-10.04, 6.32, 31.62], [-7.49, 7.02, 30.56], [-11.73, 6.67, 28.55], [-8.93, 8.06, 27.45], [-8.26, 4.89, 26.4], [-6.19, 6.3, 49.14], [-5.21, 3.85, 48.15], [-2.68, 4.58, 47.01], [-6.84, 4.3, 44.92], [-3.95, 5.68, 43.86], [-3.35, 2.59, 42.79], [-5.81, 6.22, 40.84], [-4.91, 3.75, 39.78], [-2.38, 4.51, 38.71], [-6.77, 4.3, 36.76], [-3.95, 5.68, 35.7], [-3.35, 2.59, 34.63], [-5.81, 6.22, 32.68], [-4.91, 3.75, 31.62], [-2.35, 4.47, 30.56], [-6.64, 4.14, 28.54], [-3.79, 5.48, 27.49], [-3.22, 2.3, 26.5], [-1.06, 3.74, 49.14], [-0.08, 1.28, 48.15], [-12.94, 9.71, 47.01], [-1.71, 1.73, 44.92], [1.18, 3.11, 43.86], [-13.61, 7.72, 42.79], [-0.68, 3.66, 40.84], [0.22, 1.19, 39.78], [-12.64, 9.64, 38.71], [-1.64, 1.73, 36.76], [1.18, 3.11, 35.7], [-13.61, 7.72, 34.63], [-0.68, 3.66, 32.68], [0.22, 1.19, 31.62], [-12.61, 9.58, 30.55], [-1.49, 1.64, 28.58], [1.34, 3.01, 27.51], [-13.38, 7.59, 26.53], [-9.4, 12.71, 49.14], [-8.42, 10.26, 48.15], [-5.88, 11.0, 47.01], [-10.05, 10.71, 44.92], [-7.15, 12.09, 43.86], [-6.55, 9.0, 42.79], [-9.02, 12.64, 40.84], [-8.11, 10.17, 39.78], [-5.59, 10.92, 38.71], [-9.98, 10.71, 36.76], [-7.15, 12.09, 35.7], [-6.55, 9.0, 34.63], [-9.02, 12.64, 32.68], [-8.11, 10.17, 31.62], [-5.56, 10.86, 30.55], [-9.82, 10.55, 28.49], [-6.98, 11.9, 27.39], [-6.36, 8.73, 26.49], [-4.26, 10.15, 49.14], [-3.29, 7.7, 48.15], [-0.75, 8.43, 47.01], [-4.92, 8.14, 44.92], [-2.02, 9.52, 43.86], [-1.42, 6.43, 42.79], [-3.89, 10.07, 40.84], [-2.98, 7.6, 39.78], [-0.46, 8.36, 38.71], [-4.85, 8.15, 36.76], [-2.02, 9.52, 35.7], [-1.42, 6.43, 34.63], [-3.89, 10.07, 32.68], [-2.98, 7.6, 31.62], [-0.43, 8.32, 30.56], [-4.72, 7.95, 28.6], [-1.91, 9.32, 27.55], [-1.21, 6.18, 26.53], [0.87, 7.58, 49.14], [1.84, 5.13, 48.15], [-11.01, 13.56, 47.01], [0.21, 5.58, 44.92], [3.11, 6.96, 43.86], [-11.68, 11.56, 42.79], [1.24, 7.51, 40.84], [2.15, 5.04, 39.78], [-10.72, 13.49, 38.71], [0.28, 5.58, 36.76], [3.11, 6.96, 35.7], [-11.68, 11.56, 34.63], [1.24, 7.51, 32.68], [2.15, 5.04, 31.62], [-10.69, 13.43, 30.55], [0.46, 5.49, 28.63], [3.28, 6.86, 27.49], [-11.51, 11.42, 26.46]], "largest_force_eV_per_A": 0.02}, "run_times": ["structure search with the learned potential PET-MAD and D3 (248 atoms): 284 s on 16 vCPUs (AMD EPYC).", "r²SCAN+rVV10 potentials and edges of a bulk crystal in our DFT code, 2 runs (2 to 3 atoms): 4 to 5 s each on 16 vCPUs (AMD EPYC).", "HSE06 band edges of a bulk crystal in our DFT code, 2 runs (2 to 3 atoms): 5 to 7 s each on 16 vCPUs (AMD EPYC).", "r²SCAN+rVV10 relaxation of a slab in our DFT code, 3 runs (108 to 248 atoms): 78 to 853 s each on 16 vCPUs (AMD EPYC, Intel Xeon).", "r²SCAN+rVV10 single point of a slab in our DFT code (248 atoms): 192 s on 60 vCPUs (AMD EPYC).", "r²SCAN+rVV10 single point of a slab in our DFT code, 2 runs (108 to 140 atoms): 115 to 150 s each on 16 vCPUs (AMD EPYC, Intel Xeon)."]}